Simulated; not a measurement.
{"property": "local vibrational modes of a defect", "host": "zinc-blende GaAs", "formula": "GaAs", "defect": "Be on a site of Ga paired with O on a site of As", "symbol": "Be_Ga–O_As", "charge": "0", "space_group_of_the_host": "F-43m", "series": ["Local modes of Be on a site of Ga paired with another defect, in zinc-blende GaAs", "Local modes of Be_Ga–O_As in zinc-blende GaAs, by charge", "Local modes of Be_Ga–O_As(0) across hosts"], "method": "Every value is calculated by DFT, and not measured, in the plane-wave PAW program VASP 6.6.1, and is in the meta-GGA r²SCAN unless it's under another method's name. The cell has 64 sites, on the lattice of r²SCAN in our DFT code, with a shifted 2×2×2 k-mesh, a cutoff of 500 eV and the PAW files As_GW, Be, Ga_d_GW and O_GW_new. Each run began with a rough one in PBEsol. The form and spin that it starts from were the lowest at this charge in HSE06, in a search of many sites, shapes and spins in our DFT code, on an earlier build, in which this charge is stable for some Fermi levels. That leaves out states whose carrier spreads into the host's bands. Such a search misses a lower form in about 4% of cases. r²SCAN relaxed that start, and moved each light atom (O#1 and Be#2) by ±0.02 Å along three axes. The other force constants began as the perfect supercell's in r²SCAN, with guessed springs for new bonds. Those that a local mode needs were then calculated, by further moves along it, until at least 95% of it lay along calculated moves. That analysis is by our own code. To compare methods, r²SCAN, the screened hybrid HSE06 and the GGAs PBEsol and RPBE were each set to relax the defect in a cell of 64 sites with one k-point, and to move it there along the highest of those modes, up to three (only the highest of a degenerate set), allowing for a small change in their shape. All keep that one lattice. Each method's own would change its values. There is no dispersion term, spin–orbit coupling, temperature or zero-point expansion of the lattice.", "lab_check": "For modes of heavier atoms, r²SCAN passed a check against 45 measured lines in semiconductors, with none in an oxide. It found no mode for one. Its harmonic values of the rest were 2.0% off on average and 9% at worst, and its changes between defects in one host were 8% off, with the right sign in 269 of the 270 that were over 3%. HSE06 was about 2% off, and PBEsol and RPBE 3 to 4% too low. Over both H and heavier atoms, 45 isotope shifts were 4.6% off. Most of the measured lines were read in abstracts, reviews and tables, and no mode in a gap of the host's bands was among them.", "known_error": "No larger cell was tried in this host. In silicon, a cell of this size with this k-mesh mostly gave wavenumbers up to 3% lower than one of 216 sites, and another structure for H beside Pt or Ag. Harder PAW files at 950 eV changed 115 defects' modes by 0.5% on average and 7% at most. Moving every atom changed three defects' by at most 0.2%. A mode near a band's edge can count as local in one cell and not in another, and one can be missed if it's weakly localised, above all in a gap, or if it lies mostly on a displaced neighbour. Under 1,000 cm⁻¹ HSE06's values, which come from its forces, are now and then rough. ", "definitions": "A local mode here lies outside the perfect crystal's phonon bands (over 1% above their top, or in a gap and 2.5% clear of them), and has at least 30% of its kinetic energy on the light atoms and their neighbours. The defect's other atoms may have modes of their own, which are given apart, and only where they were calculated and lie over 2% above the bands. The point group is that of the atoms within about 3 Å of the defect, to 0.05 Å. Modes that it makes degenerate are given as one, at their mean, since the cell's shape and its k-points can split them, and can lower the point group too. Wavenumbers are harmonic unless they're called anharmonic, and are for each element's commonest isotope. Whether a mode shows in infrared absorption or Raman scattering isn't calculated. A light atom's force constants and own wavenumbers are with every other atom held, along its three principal axes, and aren't lines of a spectrum. Its quartiles are those of the wavenumbers among which its kinetic energy along that axis is shared once all atoms move. Inside the host's bands these are rough, since they rest mostly on the perfect crystal's force constants, and are no sharp lines. A small v is a vacancy.", "notes": ["RPBE has no value for a mode that may mix strongly with others in that method, or that it found unstable."], "structure_in_r²SCAN": {"shape": "One O lies 0.56 Å from a 4-fold site of As, with 3 Ga at 2.02 Å. One Be lies 0.54 Å from a 4-fold site of Ga, with 3 As at 2.21 Å. Those two atoms are 3.55 Å apart.", "point_group": "C3v", "atoms_Å": {"O#1": "0.000 0.000 0.000", "Be#2": "-2.050 2.050 2.051", "Ga#3": "0.990 -0.991 1.450", "Ga#4": "-1.450 -0.991 -0.990", "Ga#5": "0.991 1.450 -0.990", "As#6": "-3.105 3.104 0.416", "As#7": "-0.416 3.104 3.105", "As#8": "-3.105 0.415 3.105"}, "largest_force_left_eV/Å": 0.005}, "electrons_in_r²SCAN": {"net_spin_μB": 0, "least_gap_within_one_spin_at_the_k_point_eV": 1.25, "energies_of_other_net_spins_above_it_unrelaxed_with_64_sites_and_one_k_point_eV": {"2 μB": 1.43}}, "top_of_the_host's_phonon_bands_in_r²SCAN": "285 cm⁻¹, from the force constants of a perfect cell of 216 sites. Those lack the long-range field of the longest longitudinal optical waves, which may lie higher, or in a gap. Without that field a gap among the optical bands can also close, and a mode in it then isn't listed.", "local_modes": [{"r²SCAN_wavenumber_cm⁻¹": 561, "degeneracy": 2, "split_in_this_cell_into_cm⁻¹": [561, 561], "lies": "97% above the host's phonon bands", "shares_of_its_kinetic_energy": {"Be#2": 0.93, "As#6": 0.02, "As#7": 0.02, "As#8": 0.02}, "by_method_with_64_sites_and_one_k_point_cm⁻¹": {"r²SCAN": 567, "HSE06": 574, "PBEsol": 567, "RPBE": 586}, "methods'_range_as_%_of_their_mean": 3.4}, {"r²SCAN_wavenumber_cm⁻¹": 403, "degeneracy": 2, "split_in_this_cell_into_cm⁻¹": [403, 403], "lies": "41% above the host's phonon bands", "shares_of_its_kinetic_energy": {"O#1": 0.92, "Ga#3": 0.02, "Ga#4": 0.02, "Ga#5": 0.02}, "isotopes_in_r²SCAN": [{"change": "¹⁸O in place of ¹⁶O at O#1", "wavenumber_cm⁻¹": 382, "shift_cm⁻¹": -21.2}], "by_method_with_64_sites_and_one_k_point_cm⁻¹": {"r²SCAN": 409, "HSE06": 401, "PBEsol": 391, "RPBE": 389}, "methods'_range_as_%_of_their_mean": 4.9}, {"r²SCAN_wavenumber_cm⁻¹": 314, "degeneracy": 1, "lies": "10% above the host's phonon bands", "motion": "It's shared by O#1 and Be#2.", "shares_of_its_kinetic_energy": {"Be#2": 0.66, "O#1": 0.16, "As#6": 0.02, "As#7": 0.02, "Ga#3": 0.02, "Ga#4": 0.02, "Ga#5": 0.02, "As#8": 0.02}, "moves_for_a_longest_of_1": {"O#1": "0.21 -0.21 -0.21", "Be#2": "0.58 -0.58 -0.58", "Ga#3": "-0.05 0.05 -0.02", "Ga#4": "0.02 0.05 0.05", "Ga#5": "-0.05 -0.02 0.05", "As#6": "-0.05 0.05 0.00", "As#7": "0.00 0.05 0.05", "As#8": "-0.05 0.00 0.05"}, "changes_of_bonds_with_those_moves": {"O#1–Ga#5": -0.11, "O#1–Ga#3": -0.11, "O#1–Ga#4": -0.11, "Be#2–As#7": 0.17, "Be#2–As#6": 0.17, "Be#2–As#8": 0.17}, "direction_of_Be#2's_move": "0° from a ⟨111⟩ direction", "isotopes_in_r²SCAN": [{"change": "¹⁸O in place of ¹⁶O at O#1", "wavenumber_cm⁻¹": 312, "shift_cm⁻¹": -2.3}], "by_method_with_64_sites_and_one_k_point_cm⁻¹": {"r²SCAN": 324, "HSE06": 318, "PBEsol": 300}, "methods'_range_as_%_of_their_mean": 7.5}], "light_atoms_in_r²SCAN": [{"atom": "O#1", "neighbours_Å": {"Ga#5": 2.016, "Ga#3": 2.016, "Ga#4": 2.016}, "principal_axes": [{"axis": "-0.37 -0.82 0.44", "force_constant_eV/Å²": 8.93, "own_wavenumber_cm⁻¹": 390, "quartiles_cm⁻¹": [400, 400, 400]}, {"axis": "0.73 0.04 0.69", "force_constant_eV/Å²": 8.92, "own_wavenumber_cm⁻¹": 389, "quartiles_cm⁻¹": [400, 400, 400]}, {"axis": "-0.58 0.58 0.58", "force_constant_eV/Å²": 3.81, "own_wavenumber_cm⁻¹": 255, "quartiles_cm⁻¹": [230, 270, 280]}]}, {"atom": "Be#2", "neighbours_Å": {"As#7": 2.212, "As#6": 2.213, "As#8": 2.213}, "principal_axes": [{"axis": "0.77 0.14 0.63", "force_constant_eV/Å²": 9.74, "own_wavenumber_cm⁻¹": 542, "quartiles_cm⁻¹": [560, 560, 560]}, {"axis": "-0.28 -0.80 0.52", "force_constant_eV/Å²": 9.74, "own_wavenumber_cm⁻¹": 542, "quartiles_cm⁻¹": [560, 560, 560]}, {"axis": "-0.58 0.58 0.58", "force_constant_eV/Å²": 2.86, "own_wavenumber_cm⁻¹": 294, "quartiles_cm⁻¹": [280, 310, 310]}]}], "bonds_by_method_with_64_sites_and_one_k_point_Å": {"mean from O#1 to Ga#5, Ga#3 and Ga#4": {"r²SCAN": 2.016, "HSE06": 2.012, "PBEsol": 2.011, "RPBE": 2.031}, "mean from Be#2 to As#7, As#6 and As#8": {"r²SCAN": 2.211, "HSE06": 2.208, "PBEsol": 2.208, "RPBE": 2.194}}, "host_crystal": {"primitive_cell_Å": ["2.8340 -2.8341 0.0000", "-2.8340 0.0000 -2.8340", "2.8340 2.8341 0.0000"], "supercell_matrices": {"64 sites": [[2, 4, 2], [2, 0, 2], [2, 0, -2]]}}, "run_times": ["r²SCAN relaxation, force constants and local modes, in VASP, in the small cell, on a 2×2×2 k-mesh (64 atoms): 6,134 s on 32 vCPUs (AMD EPYC).", "r²SCAN relaxation and displacements, in VASP, in the small cell (64 atoms): 1,073 s on 16 vCPUs (AMD EPYC).", "HSE06 relaxation and displacements, in VASP, in the small cell (64 atoms): 2,274 s on 32 vCPUs (Intel Xeon).", "PBEsol relaxation and displacements, in VASP, in the small cell (64 atoms): 394 s on 16 vCPUs (Intel Xeon).", "RPBE relaxation and displacements, in VASP, in the small cell (64 atoms): 630 s on 16 vCPUs (AMD EPYC).", "r²SCAN single point at another spin, in VASP, in the small cell (64 atoms): 468 s on 32 vCPUs (AMD EPYC)."]}